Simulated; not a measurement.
{"title": "F dissolved in hexagonal VN, between its sites and at its vacancies", "series": ["F in conducting nitrides, at vacancies", "F in conducting nitrides, between the sites", "Light impurities in hexagonal VN, at N vacancies", "Light impurities in hexagonal VN, at V vacancies", "Light impurities in hexagonal VN, between the sites"], "method": "Plane-wave PAW DFT in VASP 6.6.1, in a neutral periodic cell of the ideal crystal, of fixed size, with no spin–orbit coupling. The supercells have no spin, though PBEsol tested the guest's main structures for a moment. The learned potentials PET-MAD-S 1.6 and PET-OMAD-S 1.0 proposed structures and shaped the optimiser's steps, and give none of the values. r²SCAN relaxed them with quicker settings: a coarse 2×2×2 k-mesh, a smearing of 0.2 eV, a cutoff of 400 eV, and softer PAW datasets, some with fewer semicore shells. Those also gave the guest's force constants, by central differences with the host held still. Its final energies are single points at 500 eV, with the recommended or harder datasets, on a 6×5×5 mesh in the coarse mesh's density (Harris's energy), extrapolated from a smearing of 0.1 eV to none. For those each structure was given any symmetry that it had within 0.1 Å, and stretched to those datasets' lattice, which was relaxed at 800 eV. r²SCAN+rVV10, PBEsol and RPBE gave single points at those structures on the coarse mesh, stretched to each one's own lattice (for r²SCAN+rVV10 only to first order, by the pressure), and take r²SCAN's correction for the mesh and its force constants. Each relaxed its own gases and elements.", "search": "Each potential relaxed the guest from starts all over the crystal and within 2.8 Å of each vacancy, and shook the lowest forms. Forms with a neighbour of another element in the vacancy, and the guest at that neighbour's site, were also sought. r²SCAN screened the unlike low ones by single points, and relaxed the likeliest. A lower form can be missed, and the guest meets no other defect or guest. Twenty random cases were searched again, harder and from another seed but with the same potentials. They gave no lower interstitial, and one trap that was 0.04 eV lower. ", "definitions": "A solution energy is that of putting one guest atom in the crystal, in the lowest form found, and is positive where that costs energy. It's static unless it has the zero-point energies, of the guest and the gas alone. At a vacancy the guest may take the empty site or lie beside it, and the removed atom joins its own pure element (N₂ gas; body-centred cubic V), so those energies are lower in a crystal that is poor in that element, and the sites are not for one equilibrium. A binding energy is that gained when an interstitial guest meets a vacancy that is already there. A solubility is the guests per host atom in equilibrium with 1 bar of each named gas, for an ideal gas and guests that don't meet. Above about −2 it only says how far the guest's activity must fall for the solution to be dilute, and any compound that the guest forms with the host would cap it. Values at a temperature count the guest's own harmonic vibrations and its equivalent places, but not the host's vibrations, expansion, melting or changes of phase, which can be worth a decade or two. A relaxation volume is the defect's swelling of the crystal at a fixed shape: the rise in the cell's pressure times its volume, over the bulk modulus for an even scaling of the perfect crystal. A free crystal's can differ much where the crystal is anisotropic or its atoms shift under pressure, and a small one even in sign. The strain energy is roughly what the even swelling would release, and hasn't been taken off.", "known_errors": "We found no sound measurement for this sort of guest and host, so these values are unchecked. In tests, a still finer mesh moved solution and binding energies by up to 0.07 eV (6%) in eight cases, harder datasets at 600 eV by up to 0.04 eV (1%) in six, and a self-consistent density moved five solution energies by up to 0.03 eV (1%). Seventeen metals' vacancies were within 3% of a second program's. The fine mesh's own correction can be 0.6 eV (20 to 60%), so the other methods, which borrow it, aren't wholly independent. The cell's size wasn't tested. Relaxation volumes come from the coarse mesh, and were up to 12% off for five interstitials, and probably about 20% for copper's vacancy, though one doubtful test gave 50%.", "host": {"name": "hexagonal VN", "structure": "WC type", "space_group": "P-6m2 (187)", "r²SCAN lattice constants, Å": [2.731, 2.731, 2.638], "r²SCAN bulk modulus, under a uniform stretch with no relaxation, GPa": 360, "supercell": "128 sites, about 11 Å or more from their images", "formation energy, eV per atom": {"r²SCAN": -1.34, "r²SCAN+rVV10": -1.42, "PBEsol": -1.38, "RPBE": -0.97}, "r²SCAN mean Bader charges, e": {"V": 1.47, "N": -1.47}}, "forms": {"as an interstitial": {"solution energy, eV": {"from F₂ gas": {"static": {"r²SCAN": 1.92, "r²SCAN+rVV10": 1.87, "PBEsol": 2.39, "RPBE": 2.49}, "with zero-point energies": {"r²SCAN": 2.01, "r²SCAN+rVV10": 1.97, "PBEsol": 2.48, "RPBE": 2.59}}, "from HF, leaving H₂": {"static": {"r²SCAN": 4.74, "r²SCAN+rVV10": 4.69, "PBEsol": 5.19, "RPBE": 5.19}, "with zero-point energies": {"r²SCAN": 4.76, "r²SCAN+rVV10": 4.71, "PBEsol": 5.2, "RPBE": 5.21}}}, "agreement": "r²SCAN, r²SCAN+rVV10, PBEsol and RPBE put the static solution energy from F₂ gas from 1.87 to 2.49 eV, a spread of 32% of r²SCAN's value.", "log₁₀ of the solubility in this form": {"under F₂": {"100 °C": {"r²SCAN": -32.1, "r²SCAN+rVV10": -31.4, "PBEsol": -38.4, "RPBE": -39.9}, "400 °C": {"r²SCAN": -20.2, "r²SCAN+rVV10": -19.8, "PBEsol": -23.7, "RPBE": -24.5}, "800 °C": {"r²SCAN": -14.6, "r²SCAN+rVV10": -14.4, "PBEsol": -16.8, "RPBE": -17.3}}, "under HF and H₂": {"100 °C": {"r²SCAN": -69.5, "r²SCAN+rVV10": -68.8, "PBEsol": -75.5, "RPBE": -75.6}, "400 °C": {"r²SCAN": -41.0, "r²SCAN+rVV10": -40.7, "PBEsol": -44.4, "RPBE": -44.4}, "800 °C": {"r²SCAN": -27.8, "r²SCAN+rVV10": -27.6, "PBEsol": -29.9, "RPBE": -29.9}}}, "r²SCAN's lowest form": {"form": "The guest lies 1.58 Å from the nearest site, which is one of V.", "guest's nearest atoms' distances, Å": {"V": [1.79, 1.79, 1.79], "N": [2.19, 2.19, 2.19, 2.19, 2.19, 2.19]}, "guest's Bader charge, e": -0.66, "guest's Bader volume, Å³": 6.0, "quanta of the guest's vibrations, meV": [53, 102, 102], "relaxation volume, Å³": 10.2, "strain energy of the fixed cell, eV": 0.11, "atoms around the guest (x y z from it, Å)": "V -1.55 -0.89 0.00; V 1.55 -0.89 0.00; V 0.00 1.79 0.00; N -1.46 0.85 1.39; N -1.46 0.85 -1.39; N 1.46 0.85 1.39; N 1.46 0.85 -1.39; N 0.00 -1.69 1.39; N 0.00 -1.69 -1.39; V -1.37 -0.79 2.64; V -1.37 -0.79 -2.64; V 1.37 -0.79 2.64; V 1.37 -0.79 -2.64; V 0.00 1.58 2.64; V 0.00 1.58 -2.64; V -2.75 1.59 0.00; V 2.75 1.59 0.00; V 0.00 -3.18 0.00; N 0.00 3.20 1.34; N 0.00 3.20 -1.34; N 2.77 -1.60 1.34; N 2.77 -1.60 -1.34"}}, "at the N vacancy": {"lone vacancy's formation energy, eV": {"r²SCAN": 3.84, "r²SCAN+rVV10": 4.07, "PBEsol": 3.89, "RPBE": 2.95}, "solution energy, with the making of the vacancy, eV": {"from F₂ gas": {"static": {"r²SCAN": 0.15, "r²SCAN+rVV10": 0.24, "PBEsol": 0.73, "RPBE": 0.33}, "with zero-point energies": {"r²SCAN": 0.19, "r²SCAN+rVV10": 0.28, "PBEsol": 0.78, "RPBE": 0.37}}, "from HF, leaving H₂": {"static": {"r²SCAN": 2.97, "r²SCAN+rVV10": 3.06, "PBEsol": 3.53, "RPBE": 3.03}, "with zero-point energies": {"r²SCAN": 2.93, "r²SCAN+rVV10": 3.02, "PBEsol": 3.5, "RPBE": 2.99}}}, "binding energy, eV": {"static": {"r²SCAN": 5.61, "r²SCAN+rVV10": 5.7, "PBEsol": 5.54, "RPBE": 5.12}, "with zero-point energies": {"r²SCAN": 5.66, "r²SCAN+rVV10": 5.75, "PBEsol": 5.6, "RPBE": 5.17}}, "agreement": "r²SCAN, r²SCAN+rVV10, PBEsol and RPBE put the static binding energy from 5.12 to 5.70 eV, a spread of 10% of r²SCAN's value.", "log₁₀ of the vacancies per host atom that would trap half of the guests": {"100 °C": {"r²SCAN": -77.0, "r²SCAN+rVV10": -78.2, "PBEsol": -76.1, "RPBE": -70.3}, "400 °C": {"r²SCAN": -43.0, "r²SCAN+rVV10": -43.7, "PBEsol": -42.5, "RPBE": -39.3}, "800 °C": {"r²SCAN": -27.3, "r²SCAN+rVV10": -27.8, "PBEsol": -27.0, "RPBE": -25.0}}, "in r²SCAN": {"form": "The guest is on a site of N, 0.0 Å from its centre.", "guest's nearest atoms' distances, Å": {"V": [2.13, 2.13, 2.13, 2.13, 2.13, 2.13], "N": [2.62, 2.62, 2.72, 2.72, 2.72, 2.72, 2.72, 2.72]}, "guest's Bader charge, e": -0.8, "guest's Bader volume, Å³": 7.9, "quanta of the guest's vibrations, meV": [50, 50, 50], "relaxation volume, Å³": 2.5, "strain energy of the fixed cell, eV": 0.01, "atoms around the guest (x y z from it, Å)": "V 0.00 -1.64 -1.37; V 0.00 -1.64 1.37; V -1.42 0.82 -1.37; V -1.42 0.82 1.37; V 1.42 0.82 -1.37; V 1.42 0.82 1.37; N 0.00 0.00 2.62; N 0.00 0.00 -2.62; N 2.72 0.01 0.00; N -2.72 0.01 0.00; N -1.37 2.35 0.00; N 1.37 2.35 0.00; N 1.35 -2.36 0.00; N -1.35 -2.36 0.00; V 2.73 -1.58 -1.32; V 2.73 -1.58 1.32; V -2.73 -1.58 -1.32; V -2.73 -1.58 1.32; V 0.00 3.15 -1.32; V 0.00 3.15 1.32"}}, "at the V vacancy": {"lone vacancy's formation energy, eV": {"r²SCAN": 4.61, "r²SCAN+rVV10": 4.8, "PBEsol": 4.78, "RPBE": 4.02}, "solution energy, with the making of the vacancy, eV": {"from F₂ gas": {"static": {"r²SCAN": 4.19, "r²SCAN+rVV10": 4.27, "PBEsol": 4.56, "RPBE": 4.16}, "with zero-point energies": {"r²SCAN": 4.25, "r²SCAN+rVV10": 4.34, "PBEsol": 4.63, "RPBE": 4.23}}, "from HF, leaving H₂": {"static": {"r²SCAN": 7.01, "r²SCAN+rVV10": 7.09, "PBEsol": 7.36, "RPBE": 6.86}, "with zero-point energies": {"r²SCAN": 7.0, "r²SCAN+rVV10": 7.07, "PBEsol": 7.35, "RPBE": 6.85}}}, "binding energy, eV": {"static": {"r²SCAN": 2.34, "r²SCAN+rVV10": 2.41, "PBEsol": 2.6, "RPBE": 2.36}, "with zero-point energies": {"r²SCAN": 2.37, "r²SCAN+rVV10": 2.43, "PBEsol": 2.63, "RPBE": 2.38}}, "agreement": "r²SCAN, r²SCAN+rVV10, PBEsol and RPBE put the static binding energy from 2.34 to 2.60 eV, a spread of 11% of r²SCAN's value.", "log₁₀ of the vacancies per host atom that would trap half of the guests": {"100 °C": {"r²SCAN": -32.8, "r²SCAN+rVV10": -33.7, "PBEsol": -36.3, "RPBE": -33.0}, "400 °C": {"r²SCAN": -18.6, "r²SCAN+rVV10": -19.1, "PBEsol": -20.6, "RPBE": -18.7}, "800 °C": {"r²SCAN": -12.1, "r²SCAN+rVV10": -12.4, "PBEsol": -13.3, "RPBE": -12.1}}, "in r²SCAN": {"form": "The guest lies 1.17 Å from the nearest site, which is one of V. Site with no atom of its own within 0.7 Å: V (1.2 Å from the guest).", "guest's nearest atoms' distances, Å": {"V": [1.85, 1.85], "N": [2.15, 2.15, 2.15, 2.15]}, "guest's Bader charge, e": -0.64, "guest's Bader volume, Å³": 7.6, "quanta of the guest's vibrations, meV": [55, 60, 86], "relaxation volume, Å³": 4.2, "strain energy of the fixed cell, eV": 0.02, "atoms around the guest (x y z from it, Å)": "V -1.73 -0.66 0.00; V -0.30 1.83 0.00; N 1.08 1.16 1.45; N 1.08 1.16 -1.45; N -0.47 -1.52 1.45; N -0.47 -1.52 -1.45; N -1.74 1.01 1.35; N -1.74 1.01 -1.35; V 1.02 -0.59 2.55; V 1.02 -0.59 -2.55; V 2.36 1.81 0.00; V -0.38 -2.95 0.00; N 2.45 -1.41 1.37; N 2.45 -1.41 -1.37; V -1.73 -0.60 2.64; V -1.73 -0.60 -2.64; V -0.34 1.80 2.64; V -0.34 1.80 -2.64"}}}, "run_times": ["a perfect crystal, relaxed in r²SCAN in VASP, 3 runs (1 to 2 atoms): 64 to 182 s each on 32 vCPUs (AMD EPYC, Intel Xeon).", "a perfect crystal, relaxed in PBEsol in VASP, 2 runs (1 to 2 atoms): 40 to 72 s each on 32 vCPUs (AMD EPYC).", "a perfect crystal, relaxed in RPBE in VASP, 2 runs (1 to 2 atoms): 37 to 84 s each on 32 vCPUs (AMD EPYC, Intel Xeon).", "a perfect crystal, relaxed in r²SCAN+rVV10 in VASP, 2 runs (1 to 2 atoms): 110 to 111 s each on 32 vCPUs (AMD EPYC).", "a reference gas, relaxed in r²SCAN in VASP, with its vibrations, 4 runs (2 atoms): 197 to 355 s each on 16 vCPUs (AMD EPYC, Intel Xeon).", "a reference gas, relaxed in PBEsol in VASP, with its vibrations, 4 runs (2 atoms): 131 to 195 s each on 16 vCPUs (AMD EPYC, Intel Xeon).", "a reference gas, relaxed in RPBE in VASP, with its vibrations, 4 runs (2 atoms): 90 to 185 s each on 16 vCPUs (AMD EPYC).", "a reference gas, relaxed in r²SCAN+rVV10 in VASP, with its vibrations, 4 runs (2 atoms): 550 to 1,448 s each on 16 vCPUs (AMD EPYC).", "single points in r²SCAN and r²SCAN+rVV10 in VASP, with Bader charges by critic2, and r²SCAN's levels on the fine mesh, 9 runs (127 to 129 atoms): 1,849 to 7,885 s each on 32 vCPUs (AMD EPYC, Intel Xeon).", "a PBEsol single point in VASP, on the coarse mesh, 9 runs (127 to 129 atoms): 695 to 1,075 s each on 16 vCPUs (AMD EPYC, Intel Xeon).", "a RPBE single point in VASP, on the coarse mesh, 9 runs (127 to 129 atoms): 799 to 1,475 s each on 16 vCPUs (AMD EPYC, Intel Xeon).", "a search for forms and paths with the learned potential PET-MAD-S 1.6, which only proposes structures (129 atoms): 4,940 s on 8 vCPUs (AMD EPYC).", "a search for forms and paths with the learned potential PET-OMAD-S 1.0, which only proposes structures (129 atoms): 2,712 s on 8 vCPUs (AMD EPYC).", "the choice of the next runs, with any further paths from the learned potential PET-MAD-S 1.6, 6 runs: 1 to 4 s each on 4 vCPUs (AMD EPYC, Intel Xeon).", "a r²SCAN single point in VASP, to screen a proposed structure, 23 runs (129 atoms): 528 to 1,208 s each on 16 vCPUs (AMD EPYC, Intel Xeon).", "a r²SCAN relaxation in VASP, with the guest's force constants, 3 runs (128 to 129 atoms): 1,676 to 2,434 s each on 32 vCPUs (AMD EPYC).", "a r²SCAN search for a saddle in VASP, with the guest's force constants and a descent to its ends, 3 runs (129 atoms): 2,570 to 7,024 s each on 32 vCPUs (AMD EPYC).", "PBEsol single points in VASP, with and without spin, 4 runs (128 to 129 atoms): 1,476 to 1,993 s each on 16 vCPUs (AMD EPYC, Intel Xeon).", "a search for single sites' forms with the learned potential PET-MAD-S 1.6, which only proposes structures, 2 runs (127 atoms): 461 to 623 s each on 4 vCPUs (AMD EPYC).", "a search for single sites' forms with the learned potential PET-OMat-S 1.0, which only proposes structures, 2 runs (127 atoms): 341 to 528 s each on 4 vCPUs (AMD EPYC).", "a r²SCAN relaxation in VASP, 2 runs (127 atoms): 868 to 1,062 s each on 32 vCPUs (AMD EPYC).", "a search for the guest's forms at a vacancy with the learned potential PET-MAD-S 1.6, which only proposes structures, 4 runs (128 atoms): 197 to 522 s each on 8 vCPUs (AMD EPYC).", "a search for the guest's forms at a vacancy with the learned potential PET-OMAD-S 1.0, which only proposes structures, 2 runs (128 atoms): 516 to 643 s each on 8 vCPUs (AMD EPYC, Intel Xeon)."]}